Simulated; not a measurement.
{"formula": "FrGdMnSe3", "space_group": "Cmcm", "property": "Bader charges", "method": {"name": "r²SCAN+rVV10, with Bader's analysis of the density", "program": "our DFT code", "known_error": "In our tests on over 100 crystals, our DFT code's and VASP's mean charges of an element differed by 0.01 e in the median, and by about 0.3 e at most, in perchlorates, where our DFT code's match a calculation with all the electrons."}, "notes": ["A Bader charge is not an oxidation state: in a salt it's usually smaller, and in an alloy it also counts how the atoms share the space.", "Our own script averages the atoms' charges, and gives any maximum of the density on a bond between two like atoms of a non-metal or metalloid to those atoms.", "The values leave out spin–orbit coupling.", "The remaining notes are on the crystal's structure and ground state.", "Nearly all the compounds of Fr from which the hull is built are copies of like elements' compounds, so a missing competing phase is likelier than usual.", "Without a U, the gap in r²SCAN+rVV10 of a compound with moments on an open d shell can be several times too narrow.", "r²SCAN+rVV10 can choose the wrong magnetic order, or give one to a crystal that really has none."], "caution": "The crystal's structure or ground state is in some doubt; see the notes after the results.", "structure": {"cell": {"a": 4.213, "b": 16.066, "c": 11.123}, "sites": [["Fr", "4c", 0, 0.261, 0.25], ["Gd", "4a", 0, 0, 0], ["Mn", "4c", 0, 0.5408, 0.25], ["Se", "4c", 0, 0.9495, 0.25], ["Se", "8f", 0, 0.382, 0.5564]], "relaxed_in": "r²SCAN+rVV10", "starting_structure": "a guess, made by putting other elements into another crystal's structure, with its cell estimated from like compounds, by learned potentials and a fit to DFT's volumes"}, "values": {"mean_charges_e": {"Fr": 0.81, "Gd": 1.85, "Mn": 1.03, "Se": -1.23}, "mean_basin_volumes_Å3": {"Fr": 42.3, "Gd": 17.4, "Mn": 14.4, "Se": 38.0}}, "ground_state": {"method": "r²SCAN+rVV10", "program": "our DFT code", "energy_above_hull_meV_per_atom": 0, "magnetic_order": "antiferromagnetic"}, "notes_on_the_results": {"notes": ["The remaining notes are on the crystal's structure and ground state.", "In its magnetic order, a distortion shifts atoms by up to 0.01 Å, which is averaged out in the structure that is given."]}, "run_times": {"this_property": ["Our DFT code, r²SCAN+rVV10 single point with Bader charges (24 atoms, 60 k-points, spin-polarised): 9.4 min on 16 vCPUs (Intel Xeon)."]}}